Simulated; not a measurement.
{"series": "Local modes of Be on a site of Ga paired with another defect, in In₀.₅Ga₀.₅As, with In and Ga in alternate (001) planes (the real alloy is mostly random)", "what_changes": "the partner, with the pair's charge", "about": "These values are gathered from the members' own records, and the series may have further members that aren't given here. A pair of members is compared in the methods that have both. The methods disagree on it if two put it in opposite orders, each by more than any stated margin, and it's otherwise too close to tell if one is within that margin. Signs are counted likewise. A percentage is null where the mean size is within the margin. Agreement between methods doesn't show that they're right.", "quantities": [{"quantity": "the harmonic wavenumber of the highest local vibrational mode of the defect's light atoms and their neighbours, in cm⁻¹", "methods_and_checks": ["Plane-wave PAW DFT in VASP, by finite displacements, in cells of 64 to 224 sites. Each method relaxes the defect itself, on one fixed lattice. A mode counts as local only outside the host's phonon bands, so a defect with none may still vibrate faster than one whose mode lies in a gap between them. Another method's value is for the mode that is highest in r²SCAN, though it may not be that method's own highest. It's r²SCAN's value times their ratio, which may be from a smaller cell or fewer k-points. A small v is a vacancy. For modes of heavier atoms, r²SCAN passed a check against 45 measured lines in semiconductors, with none in an oxide. It found no mode for one. Its harmonic values of the rest were 2.0% off on average and 9% at worst, and its changes between defects in one host were 8% off, with the right sign in 269 of the 270 that were over 3%. HSE06 was about 2% off, and PBEsol and RPBE 3 to 4% too low."], "members": [{"member": "Be_Ga–v_As(+2)", "note": "In r²SCAN it lies 102% above the host's phonon bands. The light atom with the largest share is Be (93%), which is nearest to As at 2.21 Å and As at 2.23 Å.", "r²SCAN": 541.0, "HSE06": 547.0, "PBEsol": 535.0, "RPBE": 569.0}, {"member": "Be_Ga–v_As(0)", "note": "In r²SCAN it lies 100% above the host's phonon bands. The light atom with the largest share is Be (93%), which is nearest to As at 2.22 Å and As at 2.24 Å.", "r²SCAN": 535.0, "HSE06": 534.0, "PBEsol": 530.0, "RPBE": 551.0}, {"member": "Be_Ga–Si_In(0)", "note": "In r²SCAN it lies 69% above the host's phonon bands. The light atom with the largest share is Be (93%), which is nearest to As at 2.30 Å and As at 2.30 Å.", "r²SCAN": 452.0, "HSE06": 462.0, "PBEsol": 461.0, "RPBE": 479.0}, {"member": "Be_Ga–S_As(0)", "note": "In r²SCAN it lies 63% above the host's phonon bands. The light atom with the largest share is Be (93%), which is nearest to S at 2.32 Å and As at 2.33 Å.", "r²SCAN": 437.0, "HSE06": 469.0, "PBEsol": 460.0, "RPBE": 451.0}, {"member": "Be_Ga–Te_As(0)", "note": "In r²SCAN it lies 74% above the host's phonon bands. The light atom with the largest share is Be (93%), which is nearest to As at 2.28 Å and As at 2.30 Å.", "r²SCAN": 465.0, "HSE06": 475.0, "PBEsol": 462.0, "RPBE": 489.0}], "agreement": {"margin": 10.0, "all methods": {"on_each_member's_sign": {"agree": 5, "disagree": 0}, "on_each_pair's_order": {"agree": 6, "disagree": 0, "too_close_to_tell": 4}}, "HSE06 against r²SCAN": {"on_each_member's_sign": {"agree": 5, "disagree": 0}, "on_each_pair's_order": {"agree": 7, "disagree": 0, "too_close_to_tell": 3}, "mean_difference": 11.4, "mean_absolute_difference_as_percent_of_the_mean_size": 2.4, "mean_absolute_difference_in_changes_between_members_as_percent_of_their_mean_size": 24.1}, "PBEsol against r²SCAN": {"on_each_member's_sign": {"agree": 5, "disagree": 0}, "on_each_pair's_order": {"agree": 6, "disagree": 0, "too_close_to_tell": 4}, "mean_difference": 3.6, "mean_absolute_difference_as_percent_of_the_mean_size": 1.9, "mean_absolute_difference_in_changes_between_members_as_percent_of_their_mean_size": 24.7}, "RPBE against r²SCAN": {"on_each_member's_sign": {"agree": 5, "disagree": 0}, "on_each_pair's_order": {"agree": 8, "disagree": 0, "too_close_to_tell": 2}, "mean_difference": 21.8, "mean_absolute_difference_as_percent_of_the_mean_size": 4.5, "mean_absolute_difference_in_changes_between_members_as_percent_of_their_mean_size": 13.4}}}]}